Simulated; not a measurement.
{"material": "P-6m2 MoP(10-11) on I-42d CuAlS₂(101)", "family": "metals on semiconductors and insulators", "design": {"substrate": "CuAlS2", "film": "MoP", "fit": 1}, "method": "One abrupt interface between two stoichiometric slabs in vacuum, at 0 K, with the film strained to the substrate. Indices are on the axes of each space group's standard setting. Each crystal was relaxed beforehand in r²SCAN+rVV10 in VASP. The learned potential PET-MAD ranked its faces and endings, and with D3 chose the arrangement, and but for magnetic metals and some other magnets set the film's thinning and inner displacements and each slab's far face, which DFT holds as they are. r²SCAN+rVV10 in our DFT code (PAW, 480 eV, dipole correction) relaxed up to 6 Å on each side of the interface, and the same atoms of each slab alone, for up to three pairs of endings. The values are those of the pair with the highest work of separation less the cost of its two cuts, which is the potential's less what the bare slabs gain in DFT. Band edges are those of the unstrained bulk crystals in HSE06, plus any spin–orbit shift from r²SCAN in VASP, lined up by the atoms' potentials in each slab's middle, and followed to the interface along any field there.", "check_against_measurements": {"summary": "The barriers were compared with published measurements on 249 pairs, whatever face was measured and with a pair's two barriers related by its measured gap, and were 0.45 eV off for electrons and 0.53 for holes (root mean square), with the largest misses on wide gaps. Their differences between two substrates under one metal beat predicting none, though for electrons only narrowly without the gaps of over 5 eV, but those between two metals on one substrate didn't: they were 0.44 eV off against 0.38, though 70% of those measured at 0.2 eV or more had the right sign. The works were compared with those of 62 pairs, mostly from liquid drops on ceramics or glass and then raised by 28% (the median by which the solid metals' calculated surface energies exceed their liquids' measured surface tensions), and were 0.76 J/m² too high on average, most of all on nitrides, SiC and diamond, and their differences were worse than predicting none (1.04 against 0.54 J/m²). The dipole is unchecked. Where two metals' barriers were calculated to differ by 0.65 eV or more, the measured difference was typically a third of that, so a ranking of metals is the calculation's, and may not hold in real contacts. The 25 electron barriers that were calculated at 0.6 eV or less, with 1.5 eV or more for holes, were 0.5 eV too low on average. About a fifth of the library was added after this comparison: most of its magnets, ordered alloys and semimetals, every crystal of over 24 atoms, and those with Pr, Nd or a noble gas. Eleven electron barriers with those metals, seven of them Cr's, were then 0.77 eV off, or 0.43 without Cr on BN, which was 2.2 eV too low. Three more were stopped unfinished.", "properties": {"electron barrier": {"bar": "missed, with an error in a change of substrate of 0.63 eV, against a bar of 0.40 and 1.31 for predicting no change", "least_change_taken_as_resolved": "0.65 eV"}, "hole barrier": {"bar": "missed, with an error in a change of substrate of 0.80 eV, against a bar of 0.40 and 1.71 for predicting no change", "least_change_taken_as_resolved": "0.8 eV"}}, "failed": {"a barrier's change between two metals on one substrate": "an error of 0.44 eV, against a bar of 0.40 and 0.38 for predicting no change", "work of separation": "an error in a change of 1.04 J/m², against a bar of 0.45 and 0.54 for predicting no change"}}, "known_limit": "Against measurements of liquid metals on crystals with a gap, this method's works of separation did worse than predicting no change. They are those of ideal, clean faces, and can be many times the measured ones, above all on diamond, SiC and nitrides. Our DFT code often warns that a k-mesh, which is shifted off Γ, lacks the crystal's symmetry. For 107 bulk crystals with that warning, the HSE06 gaps were within 0.1 eV of VASP's. Its effect on the slabs is untested.", "warnings": ["Nothing tests how far the two crystals would react in time, or whether this interface could be grown. Other faces, endings or oxygen contents can give very different values."], "caution": "Some of these results are doubtful; see the notes after them.", "substrate": {"formula": "CuAlS2", "space_group": "I-42d", "lattice_lengths_A": [5.277, 5.277, 10.446], "face": "(101)", "cells_in_the_ending": 1, "outer_planes_before_relaxing": "Cu, S at 0.6 Å, Cu at 1.2 Å, S at 1.8 Å", "on_the_relaxed_bare_face": "each element's outermost atom lies at a depth of 0.0 Å for S, 0.5 Å for Cu and 1.9 Å for Al", "hse06_gap_eV": 3.14, "r2scan_rvv10_gap_without_spin_orbit_coupling_eV": 2.24, "spin_orbit_coupling_included": true, "bare_ionisation_energy_eV": 6.24, "bare_electron_affinity_eV": 3.11}, "film": {"formula": "MoP", "space_group": "P-6m2", "lattice_lengths_A": [3.229, 3.229, 3.18], "face": "(10-11)", "cells_in_the_ending": 1, "outer_planes_before_relaxing": "Mo, P at 0.4 Å, Mo at 2.1 Å, P at 2.5 Å", "on_the_relaxed_bare_face": "each element's outermost atom lies at a depth of 0.0 Å for P and 0.1 Å for Mo", "note": "The lattice lengths are the unstrained crystal's, and the bare levels the strained film's.", "bare_work_function_eV": 4.52}, "fit": "9 cells of MoP(10-11) on 4 of CuAlS₂(101), with [1-10-1] along [11-1], in 123.5 Å² and 236 atoms; the film is strained by +1.1% and −0.7% in the plane and +0.1% along its normal", "values": {"electron_barrier_eV": 1.81, "hole_barrier_eV": 1.32, "work_of_separation_J_per_m2": 1.47, "shortest_distance_across_A": 2.22, "interface_dipole_eV": -0.41}, "standard_errors": {}, "definitions": {"electron_barrier_eV": "The substrate's conduction edge less the Fermi level.", "hole_barrier_eV": "The Fermi level less the substrate's valence edge.", "work_of_separation_J_per_m2": "The energy to part the interface into two relaxed slabs, with the film still strained.", "shortest_distance_across_A": "The shortest distance between an atom of the substrate and one of the film.", "interface_dipole_eV": "How far joining raises the film's levels against the substrate's, from where a common vacuum level puts them."}, "search": ["the learned potential PET-MAD, with D3's dispersion, relaxed 32 placings of 2 pairs of endings, and has a work of separation of 1.59 J/m² for this one", "CuAlS₂ ends, before relaxing and in one cell of its face, in Cu, S at 0.6 Å, Cu at 1.2 Å, S at 1.8 Å", "MoP ends, before relaxing and in one cell of its face, in Mo, P at 0.4 Å, Mo at 2.1 Å, P at 2.5 Å"], "other_endings": ["in the same DFT with CuAlS₂ ending in S, Al at 0.6 Å, S at 1.1 Å, Al at 1.7 Å, which ranks 0.24 J/m² behind: electron barrier 1.96 eV, hole barrier 1.18 eV, dipole −0.81 eV and work of separation 1.22 J/m², with a bare ionisation energy of 6.51 eV for CuAlS₂ and Mo–S nearest across (its joined cell's furthest atom, of S, moved 1.07 Å; less sure, for the start of a reaction or of mixing)"], "bonding": "shortest distance across 2.22 Å (P–Cu, the film's atom first); contacts within 1.17 times their covalent radii and 0.7 Å of both atoms' shortest: P–Cu 8.9 per nm² at 2.22–2.67 Å, Mo–S 4.9 per nm² at 2.44–2.52 Å, Mo–Cu 12.1 per nm² at 2.58–3.12 Å", "structure": {"cell_A": [[-2.639, 5.852, 0.0], [-18.47, -5.852, 0.0], [0.0, 0.0, 44.8]], "symbols": "S Al S Al S Cu S Cu S Al S Al S Cu S Cu S Al S Al S Cu S Cu S Al S Al S Cu S Cu S Al S Al S Cu S Cu S Al S Al S Cu S Cu S Al S Al S Cu S Cu S Al S Al S Cu S Cu S Al S Al S Cu S Cu S Al S Al S Cu S Cu S Al S Al S Cu S Cu S Al S Al S Cu S Cu S Al S Al S Cu S Cu S Al S Al S Cu S Cu S Al S Al S Cu S Cu S Al S Al S Cu S Cu P Mo P Mo P Mo P Mo P Mo P Mo P Mo P Mo P Mo P Mo P Mo P Mo P Mo P Mo P Mo P Mo P Mo P Mo P Mo P Mo P Mo P Mo P Mo P Mo P Mo P Mo P Mo P Mo P Mo P Mo P Mo P Mo P Mo P Mo P Mo P Mo P Mo P Mo P Mo P Mo P Mo P Mo P Mo P Mo P Mo P Mo P Mo P Mo P Mo P Mo P Mo P Mo P Mo P Mo", "substrate_atoms": 128, "positions_from_the_learned_potential_A": [[-14.5, 1.63, 7.25], [-10.97, -2.65, 8.41], [-6.61, -0.67, 8.18], [-10.54, 0.97, 8.89], [-11.78, 2.79, 9.59], [-7.76, -1.28, 10.05], [-14.54, 0.42, 10.71], [-13.23, 2.21, 11.25], [-6.58, -1.85, 11.93], [-10.55, -0.1, 12.48], [-11.84, 1.66, 13.07], [-7.92, -2.43, 13.66], [-9.24, -0.68, 14.21], [-13.19, 1.09, 14.83], [-9.27, 2.85, 15.42], [-10.55, -1.24, 16.01], [-11.87, 0.54, 16.63], [-10.55, 2.28, 17.19], [-9.2, -1.81, 17.78], [-7.92, -0.05, 18.37], [-14.51, 1.7, 18.93], [-10.55, -2.38, 19.54], [-6.63, -0.65, 20.13], [-10.54, 1.14, 20.72], [-9.18, -2.9, 21.27], [-7.86, -1.17, 21.97], [-14.62, 0.52, 22.73], [-13.24, 2.31, 22.91], [-6.55, -1.68, 23.78], [-14.72, 0.39, 25.25], [-11.81, 1.78, 24.49], [-8.91, -2.0, 25.36], [-9.23, 1.63, 7.25], [-8.33, 3.2, 8.41], [-3.97, 5.18, 8.18], [-5.27, 0.97, 8.89], [-6.5, 2.79, 9.59], [-5.12, 4.57, 10.05], [-9.26, 0.42, 10.71], [-7.96, 2.21, 11.25], [-3.95, 4.0, 11.93], [-5.28, -0.1, 12.48], [-6.56, 1.66, 13.07], [-5.28, 3.42, 13.66], [-3.96, -0.68, 14.21], [-7.92, 1.09, 14.83], [-3.99, 2.85, 15.42], [-5.28, -1.24, 16.01], [-6.6, 0.54, 16.63], [-5.28, 2.28, 17.19], [-6.56, 4.04, 17.78], [-2.64, -0.05, 18.37], [-9.24, 1.7, 18.93], [-7.92, 3.47, 19.54], [-3.93, 5.27, 20.08], [-5.28, 1.1, 20.69], [-6.54, 2.93, 21.26], [-5.2, 4.65, 21.83], [-9.06, 0.68, 22.42], [-7.84, 2.5, 23.05], [-3.54, 4.21, 23.31], [-10.2, 0.08, 24.23], [-6.35, 2.04, 24.63], [-4.86, 3.64, 24.9], [-3.95, 1.63, 7.25], [-3.05, 3.2, 8.41], [-17.16, -0.67, 8.18], [-18.46, -4.88, 8.89], [-19.7, -3.06, 9.59], [-18.31, -1.28, 10.05], [-3.99, 0.42, 10.71], [-2.68, 2.21, 11.25], [-17.14, -1.85, 11.93], [-2.64, 5.75, 12.48], [-1.28, 1.66, 13.07], [-18.47, -2.43, 13.66], [-19.79, -0.68, 14.21], [-2.64, 1.09, 14.83], [-17.19, -3.0, 15.42], [-2.64, 4.61, 16.01], [-1.32, 0.54, 16.63], [-18.47, -3.57, 17.19], [-19.75, -1.81, 17.78], [-18.47, -0.05, 18.37], [-3.96, 1.7, 18.93], [-2.64, 3.47, 19.54], [-17.19, -0.62, 20.15], [-18.33, -4.77, 20.8], [-1.28, 2.8, 21.29], [-18.51, -1.26, 21.88], [-3.98, 0.46, 22.44], [-2.62, 2.18, 23.03], [-17.27, -1.81, 23.65], [-5.15, 0.04, 24.64], [-2.19, 0.97, 24.94], [-18.09, -2.96, 25.37], [-17.14, -4.23, 7.25], [-16.25, -2.65, 8.41], [-11.89, -0.67, 8.18], [-15.82, 0.97, 8.89], [-14.42, -3.06, 9.59], [-13.04, -1.28, 10.05], [-17.18, -5.43, 10.71], [-15.87, -3.64, 11.25], [-11.86, -1.85, 11.93], [-15.83, -0.1, 12.48], [-14.48, -4.19, 13.07], [-13.19, -2.43, 13.66], [-14.51, -0.68, 14.21], [-15.83, -4.76, 14.83], [-11.91, -3.0, 15.42], [-15.83, -1.24, 16.01], [-17.15, 0.54, 16.63], [-13.19, -3.57, 17.19], [-14.48, -1.81, 17.78], [-13.19, -0.05, 18.37], [-17.15, -4.16, 18.93], [-15.83, -2.38, 19.54], [-11.93, -0.59, 20.14], [-15.79, 1.11, 20.79], [-14.5, -2.94, 21.31], [-13.29, -1.13, 21.89], [-16.98, -5.26, 22.61], [-15.75, -3.4, 23.12], [-11.73, -1.66, 23.38], [-20.29, 0.25, 24.74], [-14.52, -3.01, 24.95], [-11.88, -1.06, 25.51], [-6.24, -0.15, 37.55], [-5.21, 2.1, 37.04], [-4.01, 0.85, 35.41], [-6.24, -0.19, 35.06], [-5.03, -1.39, 33.32], [-4.02, 0.84, 32.97], [-5.73, 0.94, 31.22], [-5.02, -1.38, 30.9], [-3.5, 1.95, 29.14], [-5.72, 0.94, 28.78], [-4.56, -0.33, 26.89], [-6.51, 3.19, 26.83], [-9.17, 1.15, 37.55], [-8.14, 3.4, 37.04], [-6.95, 2.15, 35.41], [-9.17, 1.11, 35.06], [-7.96, -0.09, 33.32], [-6.95, 2.14, 32.97], [-8.67, 2.24, 31.25], [-7.94, -0.08, 30.9], [-6.45, 3.24, 29.17], [-8.67, 2.23, 28.84], [-7.53, 0.95, 27.06], [-6.75, -1.35, 26.84], [-12.39, -2.1, 37.55], [-11.37, 0.15, 37.04], [-10.17, -1.1, 35.41], [-12.4, -2.14, 35.06], [-11.18, -3.34, 33.32], [-10.17, -1.11, 32.97], [-11.9, -1.02, 31.23], [-11.18, -3.34, 30.9], [-9.67, -0.01, 29.21], [-11.89, -1.02, 28.8], [-10.7, -2.32, 27.01], [-12.59, 1.24, 26.8], [-12.1, 2.45, 37.55], [-8.44, -1.15, 37.04], [-9.88, 3.45, 35.41], [-12.11, 2.41, 35.06], [-10.89, 1.21, 33.32], [-9.88, 3.44, 32.97], [-8.96, -2.32, 31.23], [-10.89, 1.22, 30.91], [-6.74, -1.29, 29.15], [-8.95, -2.32, 28.82], [-10.31, 2.29, 26.99], [-9.7, -0.05, 26.9], [-15.32, -0.8, 37.55], [-14.3, 1.45, 37.04], [-13.1, 0.2, 35.41], [-15.33, -0.84, 35.06], [-14.11, -2.04, 33.32], [-13.11, 0.19, 32.97], [-14.83, 0.28, 31.21], [-14.11, -2.03, 30.88], [-12.6, 1.31, 29.17], [-14.82, 0.3, 28.77], [-13.64, -0.94, 26.97], [-12.93, -3.33, 26.78], [-18.55, -4.05, 37.55], [-17.52, -1.8, 37.04], [-16.33, -3.05, 35.41], [-18.56, -4.09, 35.06], [-17.34, -5.29, 33.32], [-16.33, -3.06, 32.97], [-18.05, -2.96, 31.21], [-17.33, -5.28, 30.88], [-15.83, -1.96, 29.13], [-18.04, -2.96, 28.78], [-16.86, -4.24, 26.91], [-18.75, -0.66, 26.84], [-18.26, 0.5, 37.55], [-14.59, -3.1, 37.04], [-16.03, 1.5, 35.41], [-18.26, 0.46, 35.06], [-17.05, -0.74, 33.32], [-16.04, 1.49, 32.97], [-15.12, -4.26, 31.21], [-17.04, -0.73, 30.89], [-12.92, -3.26, 29.14], [-15.11, -4.26, 28.77], [-16.55, 0.3, 26.84], [-15.82, -2.02, 26.77], [-3.01, 3.1, 37.55], [-20.46, -0.5, 37.04], [-19.26, -1.75, 35.41], [-3.02, 3.06, 35.06], [-1.8, 1.86, 33.32], [-19.26, -1.76, 32.97], [-2.51, 4.2, 31.22], [-1.8, 1.87, 30.89], [-18.76, -0.63, 29.14], [-2.52, 4.21, 28.78], [-19.81, -2.81, 26.93], [-0.64, 0.69, 26.8], [-5.94, 4.4, 37.55], [-2.28, 0.8, 37.04], [-3.72, 5.41, 35.41], [-5.95, 4.36, 35.06], [-4.73, 3.16, 33.32], [-3.72, 5.39, 32.97], [-2.8, -0.36, 31.22], [-4.72, 3.17, 30.89], [-0.6, 0.66, 29.16], [-2.82, -0.38, 28.77], [-4.25, 4.26, 26.96], [-3.5, 1.92, 26.79]], "relaxed_positions_A": [[-14.5, 1.63, 7.25], [-10.97, -2.65, 8.41], [-6.61, -0.67, 8.18], [-10.54, 0.97, 8.89], [-11.78, 2.79, 9.59], [-7.76, -1.28, 10.05], [-14.54, 0.42, 10.71], [-13.23, 2.21, 11.25], [-6.58, -1.85, 11.93], [-10.55, -0.1, 12.48], [-11.84, 1.66, 13.07], [-7.92, -2.43, 13.66], [-9.24, -0.68, 14.21], [-13.19, 1.09, 14.83], [-9.27, 2.85, 15.42], [-10.55, -1.24, 16.01], [-11.87, 0.54, 16.63], [-10.55, 2.28, 17.19], [-9.2, -1.81, 17.78], [-7.92, -0.05, 18.37], [-14.51, 1.7, 18.93], [-10.55, -2.38, 19.54], [-6.63, -0.64, 20.13], [-10.53, 1.15, 20.73], [-9.17, -2.89, 21.28], [-7.86, -1.15, 21.97], [-14.61, 0.54, 22.7], [-13.24, 2.33, 22.91], [-6.54, -1.65, 23.77], [-14.73, 0.44, 25.27], [-11.82, 1.82, 24.51], [-8.94, -1.94, 25.36], [-9.23, 1.63, 7.25], [-8.33, 3.2, 8.41], [-3.97, 5.18, 8.18], [-5.27, 0.97, 8.89], [-6.5, 2.79, 9.59], [-5.12, 4.57, 10.05], [-9.26, 0.42, 10.71], [-7.96, 2.21, 11.25], [-3.95, 4.0, 11.93], [-5.28, -0.1, 12.48], [-6.56, 1.66, 13.07], [-5.28, 3.42, 13.66], [-3.96, -0.68, 14.21], [-7.92, 1.09, 14.83], [-3.99, 2.85, 15.42], [-5.28, -1.24, 16.01], [-6.6, 0.54, 16.63], [-5.28, 2.28, 17.19], [-6.56, 4.04, 17.78], [-2.64, -0.05, 18.37], [-9.24, 1.7, 18.93], [-7.92, 3.47, 19.54], [-3.93, 5.27, 20.08], [-5.28, 1.11, 20.71], [-6.54, 2.95, 21.27], [-5.2, 4.67, 21.84], [-9.06, 0.7, 22.45], [-7.84, 2.52, 23.06], [-3.53, 4.24, 23.31], [-10.22, 0.08, 24.26], [-6.3, 2.09, 24.62], [-4.87, 3.75, 24.94], [-3.95, 1.63, 7.25], [-3.05, 3.2, 8.41], [-17.16, -0.67, 8.18], [-18.46, -4.88, 8.89], [-19.7, -3.06, 9.59], [-18.31, -1.28, 10.05], [-3.99, 0.42, 10.71], [-2.68, 2.21, 11.25], [-17.14, -1.85, 11.93], [-2.64, 5.75, 12.48], [-1.28, 1.66, 13.07], [-18.47, -2.43, 13.66], [-19.79, -0.68, 14.21], [-2.64, 1.09, 14.83], [-17.19, -3.0, 15.42], [-2.64, 4.61, 16.01], [-1.32, 0.54, 16.63], [-18.47, -3.57, 17.19], [-19.75, -1.81, 17.78], [-18.47, -0.05, 18.37], [-3.96, 1.7, 18.93], [-2.64, 3.47, 19.54], [-17.2, -0.62, 20.15], [-18.34, -4.76, 20.8], [-1.27, 2.82, 21.29], [-18.5, -1.24, 21.9], [-3.97, 0.48, 22.46], [-2.61, 2.21, 23.02], [-17.27, -1.81, 23.68], [-5.17, 0.06, 24.62], [-2.09, 1.09, 24.94], [-18.21, -3.01, 25.32], [-17.14, -4.23, 7.25], [-16.25, -2.65, 8.41], [-11.89, -0.67, 8.18], [-15.82, 0.97, 8.89], [-14.42, -3.06, 9.59], [-13.04, -1.28, 10.05], [-17.18, -5.43, 10.71], [-15.87, -3.64, 11.25], [-11.86, -1.85, 11.93], [-15.83, -0.1, 12.48], [-14.48, -4.19, 13.07], [-13.19, -2.43, 13.66], [-14.51, -0.68, 14.21], [-15.83, -4.76, 14.83], [-11.91, -3.0, 15.42], [-15.83, -1.24, 16.01], [-17.15, 0.54, 16.63], [-13.19, -3.57, 17.19], [-14.48, -1.81, 17.78], [-13.19, -0.05, 18.37], [-17.15, -4.16, 18.93], [-15.83, -2.38, 19.54], [-11.93, -0.58, 20.14], [-15.81, 1.12, 20.78], [-14.52, -2.93, 21.32], [-13.3, -1.12, 21.87], [-16.99, -5.24, 22.61], [-15.75, -3.4, 23.15], [-11.73, -1.65, 23.36], [-20.25, 0.18, 24.77], [-14.52, -3.0, 24.99], [-11.88, -1.07, 25.51], [-6.27, -0.22, 37.61], [-5.25, 2.03, 37.11], [-4.05, 0.79, 35.48], [-6.28, -0.25, 35.12], [-5.06, -1.45, 33.39], [-4.05, 0.78, 33.04], [-5.75, 0.9, 31.27], [-5.04, -1.43, 30.95], [-3.51, 1.93, 29.19], [-5.72, 0.9, 28.83], [-4.55, -0.37, 26.83], [-6.5, 3.18, 26.85], [-9.2, 1.08, 37.61], [-8.18, 3.33, 37.11], [-6.98, 2.09, 35.48], [-9.21, 1.05, 35.12], [-7.99, -0.15, 33.39], [-6.98, 2.08, 33.04], [-8.69, 2.2, 31.3], [-7.97, -0.13, 30.96], [-6.45, 3.22, 29.22], [-8.68, 2.19, 28.9], [-7.52, 0.94, 27.11], [-6.75, -1.36, 26.85], [-12.43, -2.17, 37.61], [-11.4, 0.08, 37.11], [-10.21, -1.16, 35.48], [-12.43, -2.2, 35.12], [-11.22, -3.4, 33.39], [-10.21, -1.17, 33.04], [-11.92, -1.06, 31.28], [-11.21, -3.38, 30.95], [-9.69, -0.03, 29.25], [-11.91, -1.04, 28.86], [-10.71, -2.3, 27.04], [-12.61, 1.24, 26.83], [-12.13, 2.38, 37.61], [-8.47, -1.22, 37.11], [-9.91, 3.39, 35.48], [-12.14, 2.35, 35.12], [-10.92, 1.15, 33.39], [-9.92, 3.38, 33.04], [-8.98, -2.35, 31.29], [-10.91, 1.17, 30.97], [-6.74, -1.31, 29.2], [-8.96, -2.35, 28.87], [-10.34, 2.28, 27.04], [-9.7, -0.04, 26.93], [-15.36, -0.87, 37.61], [-14.34, 1.38, 37.11], [-13.14, 0.14, 35.48], [-15.37, -0.9, 35.12], [-14.15, -2.1, 33.39], [-13.14, 0.13, 33.04], [-14.85, 0.25, 31.27], [-14.14, -2.08, 30.95], [-12.62, 1.28, 29.22], [-14.84, 0.27, 28.83], [-13.66, -0.93, 26.95], [-12.93, -3.31, 26.85], [-18.58, -4.12, 37.61], [-17.56, -1.87, 37.11], [-16.36, -3.11, 35.48], [-18.59, -4.16, 35.12], [-17.37, -5.35, 33.39], [-16.37, -3.12, 33.04], [-18.07, -3.0, 31.27], [-17.36, -5.32, 30.95], [-15.84, -1.98, 29.19], [-18.05, -2.98, 28.85], [-16.87, -4.24, 26.9], [-18.74, -0.67, 26.86], [-18.29, 0.43, 37.61], [-14.63, -3.17, 37.11], [-16.07, 1.44, 35.48], [-18.3, 0.4, 35.12], [-17.08, -0.8, 33.39], [-16.07, 1.43, 33.04], [-15.14, -4.3, 31.26], [-17.06, -0.77, 30.95], [-12.93, -3.27, 29.2], [-15.12, -4.29, 28.83], [-16.54, 0.3, 26.88], [-15.86, -2.03, 26.82], [-3.05, 3.03, 37.61], [-20.49, -0.57, 37.11], [-19.29, -1.81, 35.48], [-3.05, 3.0, 35.12], [-1.84, 1.8, 33.39], [-19.3, -1.82, 33.04], [-2.53, 4.15, 31.28], [-1.83, 1.83, 30.95], [-18.77, -0.65, 29.19], [-2.54, 4.19, 28.86], [-19.82, -2.82, 27.03], [-0.61, 0.7, 26.84], [-5.98, 4.34, 37.61], [-2.31, 0.73, 37.11], [-3.76, 5.34, 35.48], [-5.98, 4.3, 35.12], [-4.77, 3.1, 33.39], [-3.76, 5.33, 33.04], [-2.82, -0.41, 31.27], [-4.74, 3.12, 30.95], [-0.61, 0.64, 29.21], [-2.83, -0.39, 28.81], [-4.24, 4.25, 27.01], [-3.52, 1.9, 26.83]], "largest_force_eV_per_A": 0.067}, "notes_on_the_results": {"warnings": ["The joined cell has rearranged, moving an atom of Cu in CuAlS₂ by 1.8 Å, and another search could end elsewhere.", "The crystals have begun to react or mix, and the values include that. These atoms have lost at least half of their shortest bonds to their own crystal, and are bonded to the other: 2 Cu of CuAlS₂ (from S to P) and 2 S of CuAlS₂ (from Cu to Mo)."]}, "run_times": ["structure search with the learned potential PET-MAD and D3 (236 atoms): 534 s on 16 vCPUs (AMD EPYC).", "r²SCAN+rVV10 potentials and edges of a bulk crystal in our DFT code (8 atoms): 6 s on 16 vCPUs (AMD EPYC).", "HSE06 band edges of a bulk crystal in our DFT code (8 atoms): 15 s on 16 vCPUs (AMD EPYC).", "r²SCAN+rVV10 relaxation of a slab in our DFT code, 5 runs (108 to 236 atoms): 239 to 2,909 s each on 16 vCPUs (Intel Xeon).", "r²SCAN+rVV10 single point of a slab in our DFT code, 2 runs (236 atoms): 358 to 448 s each on 60 vCPUs (AMD EPYC).", "r²SCAN+rVV10 single point of a slab in our DFT code, 3 runs (108 to 128 atoms): 149 to 206 s each on 16 vCPUs (Intel Xeon)."]}